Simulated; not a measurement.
{"material": "P6/mmm YSi₂(11-20) on P2₁/c BaO₂H₂(001)", "family": "metals on semiconductors and insulators", "design": {"substrate": "BaO2H2", "film": "YSi2 P6/mmm", "fit": 1}, "method": "One abrupt interface between two stoichiometric slabs in vacuum, at 0 K, with the film strained to the substrate. Indices are on the axes of each space group's standard setting. Each crystal was relaxed beforehand in r²SCAN+rVV10 in VASP. The learned potential PET-MAD ranked its faces and endings, and with D3 chose the arrangement, and but for magnetic metals and some other magnets set the film's thinning and inner displacements and each slab's far face, which DFT holds as they are. r²SCAN+rVV10 in our DFT code (PAW, 480 eV, dipole correction) relaxed up to 6 Å on each side of the interface, and the same atoms of each slab alone, for up to three pairs of endings. The values are those of the pair with the highest work of separation less the cost of its two cuts, which is the potential's less what the bare slabs gain in DFT. Band edges are those of the unstrained bulk crystals in HSE06, plus any spin–orbit shift from r²SCAN in VASP, lined up by the atoms' potentials in each slab's middle, and followed to the interface along any field there.", "check_against_measurements": {"summary": "The barriers were compared with published measurements on 249 pairs, whatever face was measured and with a pair's two barriers related by its measured gap, and were 0.45 eV off for electrons and 0.53 for holes (root mean square), with the largest misses on wide gaps. Their differences between two substrates under one metal beat predicting none, though for electrons only narrowly without the gaps of over 5 eV, but those between two metals on one substrate didn't: they were 0.44 eV off against 0.38, though 70% of those measured at 0.2 eV or more had the right sign. The works were compared with those of 62 pairs, mostly from liquid drops on ceramics or glass and then raised by 28% (the median by which the solid metals' calculated surface energies exceed their liquids' measured surface tensions), and were 0.76 J/m² too high on average, most of all on nitrides, SiC and diamond, and their differences were worse than predicting none (1.04 against 0.54 J/m²). The dipole is unchecked. Where two metals' barriers were calculated to differ by 0.65 eV or more, the measured difference was typically a third of that, so a ranking of metals is the calculation's, and may not hold in real contacts. The 25 electron barriers that were calculated at 0.6 eV or less, with 1.5 eV or more for holes, were 0.5 eV too low on average. About a fifth of the library was added after this comparison: most of its magnets, ordered alloys and semimetals, every crystal of over 24 atoms, and those with Pr, Nd or a noble gas. Eleven electron barriers with those metals, seven of them Cr's, were then 0.77 eV off, or 0.43 without Cr on BN, which was 2.2 eV too low. Three more were stopped unfinished.", "properties": {"electron barrier": {"bar": "missed, with an error in a change of substrate of 0.63 eV, against a bar of 0.40 and 1.31 for predicting no change", "least_change_taken_as_resolved": "0.65 eV"}, "hole barrier": {"bar": "missed, with an error in a change of substrate of 0.80 eV, against a bar of 0.40 and 1.71 for predicting no change", "least_change_taken_as_resolved": "0.8 eV"}}, "failed": {"a barrier's change between two metals on one substrate": "an error of 0.44 eV, against a bar of 0.40 and 0.38 for predicting no change", "work of separation": "an error in a change of 1.04 J/m², against a bar of 0.45 and 0.54 for predicting no change"}}, "known_limit": "Against measurements of liquid metals on crystals with a gap, this method's works of separation did worse than predicting no change. They are those of ideal, clean faces, and can be many times the measured ones, above all on diamond, SiC and nitrides.", "warnings": ["Only those faces of BaO₂H₂ that have small cells were tried, so it may have one of lower energy.", "Nothing tests how far the two crystals would react in time, or whether this interface could be grown. Other faces, endings or oxygen contents can give very different values."], "caution": "Some of these results are doubtful; see the notes after them.", "substrate": {"formula": "BaO2H2", "space_group": "P2_1/c", "lattice_lengths_A": [6.698, 7.79, 10.963], "face": "(001)", "cells_in_the_ending": 1, "outer_planes_before_relaxing": "BaO, BaO₂H₃ at 0.7 Å, O at 0.9 Å, H at 1.5 Å", "on_the_relaxed_bare_face": "each element's outermost atom lies at a depth of 0.0 Å for H, 0.6 Å for O and 0.9 Å for Ba", "hse06_gap_eV": 6.48, "r2scan_rvv10_gap_without_spin_orbit_coupling_eV": 5.38, "spin_orbit_coupling_included": true, "bare_ionisation_energy_eV": 5.9, "bare_electron_affinity_eV": -0.58}, "film": {"formula": "YSi2", "space_group": "P6/mmm", "lattice_lengths_A": [4.067, 4.067, 3.975], "face": "(11-20)", "cells_in_the_ending": 1, "outer_planes_before_relaxing": "YSi₂, YSi₂ at 2.0 Å", "on_the_relaxed_bare_face": "each element's outermost atom lies at a depth of 0.0 Å for Si and 0.3 Å for Y", "note": "The lattice lengths are the unstrained crystal's, and the bare levels the strained film's.", "bare_work_function_eV": 3.81}, "fit": "2 cells of YSi₂(11-20) on 1 of BaO₂H₂(001), with [1-100] along [100], in 52.2 Å² and 116 atoms; the film is strained by −2.0% and −4.9% in the plane and +4.3% along its normal", "values": {"electron_barrier_eV": 2.55, "hole_barrier_eV": 3.93, "work_of_separation_J_per_m2": 1.0, "shortest_distance_across_A": 2.3, "interface_dipole_eV": 1.85}, "standard_errors": {}, "definitions": {"electron_barrier_eV": "The substrate's conduction edge less the Fermi level.", "hole_barrier_eV": "The Fermi level less the substrate's valence edge.", "work_of_separation_J_per_m2": "The energy to part the interface into two relaxed slabs, with the film still strained.", "shortest_distance_across_A": "The shortest distance between an atom of the substrate and one of the film.", "interface_dipole_eV": "How far joining raises the film's levels against the substrate's, from where a common vacuum level puts them."}, "search": ["the learned potential PET-MAD, with D3's dispersion, relaxed 32 placings, and has a work of separation of 1.05 J/m² for this one", "BaO₂H₂ ends, before relaxing and in one cell of its face, in BaO, BaO₂H₃ at 0.7 Å, O at 0.9 Å, H at 1.5 Å", "YSi₂ ends, before relaxing and in one cell of its face, in YSi₂, YSi₂ at 2.0 Å"], "other_endings": [], "bonding": "shortest distance across 2.30 Å (Y–O, the film's atom first); contacts within 1.17 times their covalent radii and 0.7 Å of both atoms' shortest: Y–O 3.8 per nm² at 2.30–2.33 Å, Si–Ba 3.8 per nm² at 3.39–3.50 Å", "structure": {"cell_A": [[6.698, 0.0, 0.0], [0.0, 7.79, 0.0], [0.0, 0.0, 43.2]], "symbols": "Ba O H O H O Ba H O H H O H Ba O H O H O Ba Ba O H O H O Ba H O H H O H Ba O H O H O Ba Ba O H O H O Ba H O H H O H Ba O H O H O Ba Ba O H O H O Ba H O H H O H Ba O H O H O Ba Y Si Si Y Si Si Y Si Si Y Si Si Y Si Si Y Si Si Y Si Si Y Si Si Y Si Si Y Si Si Y Si Si Y Si Si", "substrate_atoms": 80, "positions_from_the_learned_potential_A": [[0.3, 3.86, 6.56], [5.08, 5.3, 7.02], [2.41, 5.72, 6.82], [2.83, 3.45, 6.82], [3.63, 4.01, 6.73], [1.81, 6.32, 7.29], [3.43, 0.97, 7.19], [4.5, 5.84, 7.56], [5.99, 1.44, 7.12], [0.14, 1.23, 7.54], [3.02, 6.61, 8.47], [3.84, 6.79, 8.98], [5.29, 2.0, 8.89], [6.56, 6.75, 9.06], [1.49, 1.17, 9.04], [6.12, 3.7, 9.2], [0.35, 3.96, 9.22], [1.09, 2.04, 9.14], [4.64, 2.25, 9.57], [2.96, 4.28, 9.72], [3.24, 0.4, 11.11], [1.5, 6.21, 11.26], [5.09, 6.04, 11.61], [5.85, 0.05, 11.62], [0.06, 7.48, 11.64], [4.71, 5.15, 11.74], [6.33, 2.77, 11.75], [0.91, 5.74, 11.87], [2.3, 2.83, 11.96], [3.12, 2.74, 12.52], [6.0, 5.05, 12.94], [0.12, 4.96, 13.49], [1.51, 2.05, 13.58], [2.79, 5.03, 13.7], [4.41, 2.64, 13.72], [2.36, 0.31, 13.81], [3.27, 7.74, 13.84], [4.03, 1.75, 13.84], [0.91, 1.57, 14.18], [5.88, 7.4, 14.4], [6.19, 3.5, 15.67], [4.46, 5.47, 15.9], [1.34, 5.64, 16.23], [2.09, 3.85, 16.24], [3.0, 4.21, 16.26], [0.96, 6.54, 16.36], [2.58, 1.13, 16.38], [3.85, 5.94, 16.5], [5.25, 1.07, 16.58], [6.06, 1.15, 17.14], [2.25, 6.64, 17.56], [3.06, 6.72, 18.12], [4.46, 1.85, 18.2], [5.73, 6.66, 18.32], [0.66, 1.25, 18.34], [5.31, 3.58, 18.44], [6.22, 3.94, 18.46], [0.28, 2.15, 18.47], [3.85, 2.33, 18.8], [2.14, 4.25, 19.01], [2.39, 0.41, 20.33], [0.62, 6.13, 20.8], [4.2, 5.98, 20.66], [5.1, 0.17, 20.62], [6.02, 7.66, 20.65], [4.04, 5.09, 21.01], [5.47, 2.8, 21.06], [6.63, 5.45, 20.71], [1.38, 2.82, 21.21], [2.12, 2.57, 21.82], [5.72, 3.74, 23.94], [6.19, 4.59, 23.96], [0.55, 1.61, 23.71], [2.08, 4.77, 23.07], [3.54, 2.58, 22.77], [2.49, 0.01, 23.65], [2.74, 7.28, 22.88], [3.62, 2.04, 23.57], [6.36, 1.32, 23.93], [5.34, 6.89, 22.99], [2.88, 4.95, 36.37], [0.7, 6.89, 36.64], [5.07, 6.89, 36.64], [6.23, 4.95, 34.5], [4.05, 6.9, 34.51], [1.72, 6.9, 34.51], [2.89, 4.95, 32.39], [0.68, 6.89, 32.42], [5.09, 6.9, 32.42], [6.24, 4.95, 30.35], [4.04, 6.89, 30.32], [1.74, 6.9, 30.32], [2.9, 4.95, 28.28], [0.7, 6.9, 28.22], [5.09, 6.91, 28.23], [6.23, 4.91, 26.23], [4.04, 6.91, 26.14], [1.72, 6.87, 26.11], [2.88, 1.05, 36.37], [0.7, 3.0, 36.64], [5.07, 3.0, 36.64], [6.23, 1.05, 34.5], [4.05, 3.0, 34.51], [1.72, 3.0, 34.51], [2.89, 1.05, 32.39], [0.68, 3.0, 32.42], [5.09, 3.0, 32.42], [6.24, 1.05, 30.36], [4.03, 3.0, 30.33], [1.75, 3.0, 30.33], [2.89, 1.05, 28.26], [0.7, 3.0, 28.25], [5.09, 3.0, 28.25], [6.25, 1.09, 26.15], [4.04, 2.99, 26.17], [1.76, 2.99, 26.18]], "relaxed_positions_A": [[0.3, 3.86, 6.56], [5.08, 5.3, 7.02], [2.41, 5.72, 6.82], [2.83, 3.45, 6.82], [3.63, 4.01, 6.73], [1.81, 6.32, 7.29], [3.43, 0.97, 7.19], [4.5, 5.84, 7.56], [5.99, 1.44, 7.12], [0.14, 1.23, 7.54], [3.02, 6.61, 8.47], [3.84, 6.79, 8.98], [5.29, 2.0, 8.89], [6.56, 6.75, 9.06], [1.49, 1.17, 9.04], [6.12, 3.7, 9.2], [0.35, 3.96, 9.22], [1.09, 2.04, 9.14], [4.64, 2.25, 9.57], [2.96, 4.28, 9.72], [3.24, 0.4, 11.11], [1.5, 6.21, 11.26], [5.09, 6.04, 11.61], [5.85, 0.05, 11.62], [0.06, 7.48, 11.64], [4.71, 5.15, 11.74], [6.33, 2.77, 11.75], [0.91, 5.74, 11.87], [2.3, 2.83, 11.96], [3.12, 2.74, 12.52], [6.0, 5.05, 12.94], [0.12, 4.96, 13.49], [1.51, 2.05, 13.58], [2.79, 5.03, 13.7], [4.41, 2.64, 13.72], [2.36, 0.31, 13.81], [3.27, 7.74, 13.84], [4.03, 1.75, 13.84], [0.91, 1.57, 14.18], [5.88, 7.4, 14.4], [6.19, 3.5, 15.67], [4.46, 5.47, 15.9], [1.34, 5.64, 16.23], [2.09, 3.85, 16.24], [3.0, 4.21, 16.26], [0.96, 6.54, 16.36], [2.58, 1.13, 16.38], [3.85, 5.94, 16.5], [5.25, 1.07, 16.58], [6.06, 1.15, 17.14], [2.25, 6.64, 17.56], [3.06, 6.72, 18.12], [4.46, 1.85, 18.2], [5.73, 6.66, 18.32], [0.66, 1.25, 18.34], [5.31, 3.58, 18.44], [6.22, 3.94, 18.46], [0.28, 2.15, 18.47], [3.84, 2.34, 18.78], [2.13, 4.26, 19.03], [2.41, 0.43, 20.36], [0.63, 6.16, 20.72], [4.2, 6.0, 20.69], [5.11, 0.16, 20.61], [6.02, 7.62, 20.63], [4.07, 5.09, 20.99], [5.46, 2.8, 21.08], [6.66, 5.46, 20.7], [1.33, 2.86, 21.17], [2.04, 2.57, 21.8], [6.06, 3.61, 23.92], [6.25, 4.57, 23.89], [0.56, 1.56, 23.69], [2.18, 4.73, 23.12], [3.44, 2.41, 22.62], [2.53, -0.0, 23.54], [2.81, 7.21, 22.82], [3.59, 1.97, 23.47], [6.32, 1.39, 23.84], [5.38, 6.88, 22.98], [2.78, 4.94, 36.29], [0.59, 6.89, 36.56], [4.96, 6.89, 36.55], [6.13, 4.94, 34.41], [3.94, 6.89, 34.42], [1.61, 6.9, 34.42], [2.78, 4.95, 32.3], [0.57, 6.89, 32.33], [4.98, 6.9, 32.33], [6.16, 4.95, 30.3], [3.94, 6.89, 30.23], [1.67, 6.89, 30.24], [2.83, 4.95, 28.19], [0.63, 6.9, 28.14], [5.05, 6.9, 28.16], [6.19, 4.91, 26.19], [3.99, 6.91, 26.07], [1.67, 6.89, 26.04], [2.78, 1.05, 36.29], [0.59, 3.0, 36.56], [4.96, 2.99, 36.55], [6.13, 1.05, 34.41], [3.94, 3.0, 34.42], [1.61, 3.0, 34.42], [2.78, 1.05, 32.3], [0.57, 3.0, 32.33], [4.98, 3.0, 32.33], [6.16, 1.05, 30.29], [3.94, 3.0, 30.24], [1.67, 3.0, 30.26], [2.83, 1.05, 28.2], [0.62, 3.0, 28.17], [5.04, 2.99, 28.17], [6.2, 1.1, 26.12], [3.99, 2.99, 26.08], [1.71, 2.97, 26.11]], "largest_force_eV_per_A": 0.085}, "notes_on_the_results": {"warnings": ["The joined cell has rearranged, moving an atom of H in BaO₂H₂ by 2.4 Å, and another search could end elsewhere.", "Alone, the slab of BaO₂H₂ has rearranged, moving an atom of H by 2.3 Å, much as in the joined cell. Its bare levels are that slab's, and the work is measured against it."]}, "run_times": ["structure search with the learned potential PET-MAD and D3 (116 atoms): 287 s on 16 vCPUs (Intel Xeon).", "r²SCAN+rVV10 potentials and edges of a bulk crystal in our DFT code (40 atoms): 20 s on 16 vCPUs (AMD EPYC).", "HSE06 band edges of a bulk crystal in our DFT code (40 atoms): 34 s on 60 vCPUs (Intel Xeon).", "r²SCAN+rVV10 relaxation of a slab in our DFT code, 3 runs (36 to 116 atoms): 42 to 532 s each on 16 vCPUs (Intel Xeon).", "r²SCAN+rVV10 single point of a slab in our DFT code, 3 runs (36 to 116 atoms): 52 to 154 s each on 16 vCPUs (Intel Xeon)."]}